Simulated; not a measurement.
{"material": "amorphous Si₅₄La₃₈Sc₈ oxynitride with 22% N", "family": "silicate, aluminate and oxynitride glasses", "design": {"Al": 0, "Mg": 0, "Sr": 0, "La": 38, "Y": 0, "Sc": 8, "Ta": 0, "Ti": 0, "nitrogen": 22}, "nominal_atomic_percent": {"Si": 20.81, "La": 14.65, "Sc": 3.08, "O": 47.94, "N": 13.52}, "method": "One small cell of this glass, which a learned potential quenched from the melt. r²SCAN in the DFT code relaxed the atoms without spin, in a cell whose volume the potential had set, and HSE06 was run on the result. A gap lies between a cell's highest filled and lowest empty levels at Γ, so tail and defect states count. The formation energy is from the elements' crystals and O₂ and N₂ molecules, with no correction. The quench is many orders of magnitude faster than any real melt's, and the glass has no hydrogen or pores, so a deposited film may be denser or lighter. This composition may crystallise, unmix or lose nitrogen when it is really melted.", "check_against_measurements": "None of these values has been checked against measurements.", "atoms_in_the_cell": {"La": 11, "N": 11, "O": 37, "Sc": 2, "Si": 17}, "shows_crystalline_order": false, "formation_energy_ev_per_atom": -2.823, "r2scan_gap_ev": 3.238, "hse06_gap_ev": 4.287, "relaxation": {"converged": true, "steps": 11, "energy_change_ev": -0.152, "largest_force_left_ev_per_angstrom": 0.037}, "structure_from_the_learned_potential": {"cubic_cell_side_angstrom": 10.314, "positions_angstrom": {"La": [[9.983, 0.516, 4.117], [0.119, 6.782, 1.121], [7.148, 2.739, 5.971], [4.275, 7.958, 1.531], [2.912, 1.971, 0.403], [6.638, 5.9, 3.533], [6.734, 4.775, 9.397], [1.189, 6.833, 7.061], [5.641, 9.449, 8.224], [6.688, 1.674, 1.671], [9.922, 0.234, 0.487]], "N": [[8.592, 8.333, 10.296], [3.398, 5.642, 7.67], [1.358, 5.867, 9.502], [3.743, 3.964, 2.596], [0.697, 6.308, 4.683], [9.877, 0.745, 8.36], [10.236, 9.105, 6.153], [1.284, 3.283, 4.853], [4.09, 5.692, 0.304], [3.563, 1.835, 4.547], [8.799, 4.587, 5.026]], "O": [[1.875, 0.932, 2.494], [6.539, 7.077, 9.002], [5.601, 4.005, 7.363], [7.964, 1.45, 10.084], [2.51, 8.003, 5.151], [2.266, 6.889, 2.68], [8.999, 6.195, 8.593], [1.542, 9.006, 0.401], [8.393, 3.225, 8.239], [6.24, 4.676, 1.574], [7.08, 1.044, 7.66], [1.535, 0.907, 6.261], [3.486, 0.08, 9.458], [9.026, 4.456, 0.449], [7.945, 8.528, 7.521], [3.144, 2.915, 6.991], [8.075, 9.983, 1.986], [6.007, 2.993, 3.869], [3.738, 9.542, 3.638], [0.586, 2.731, 0.117], [8.883, 6.327, 2.936], [4.746, 8.995, 6.195], [4.403, 1.061, 2.037], [4.172, 4.433, 5.188], [1.572, 9.24, 8.046], [4.842, 7.325, 3.995], [6.032, 9.567, 0.375], [0.323, 4.406, 7.03], [4.921, 3.098, 0.19], [0.497, 8.728, 3.243], [8.425, 7.236, 5.31], [3.397, 7.795, 9.293], [6.576, 7.634, 1.902], [7.958, 9.929, 5.089], [9.279, 2.233, 2.167], [0.648, 4.455, 2.139], [9.373, 2.178, 5.76]], "Sc": [[1.959, 4.808, 3.548], [10.164, 4.414, 8.955]], "Si": [[3.057, 6.032, 9.309], [8.394, 1.575, 8.507], [4.083, 8.454, 4.858], [7.334, 8.816, 1.071], [1.448, 7.635, 3.917], [2.327, 2.252, 5.716], [9.988, 3.442, 1.329], [10.115, 3.66, 5.65], [0.511, 10.264, 7.22], [8.599, 8.759, 5.985], [4.055, 4.316, 6.898], [2.458, 9.14, 9.397], [3.324, 0.762, 3.227], [9.348, 6.098, 4.484], [8.108, 7.529, 8.858], [4.656, 4.403, 1.215], [4.402, 3.254, 4.003]]}}, "structure_relaxed_by_dft": {"cubic_cell_side_angstrom": 10.314, "positions_angstrom": {"La": [[10.004, 0.496, 4.154], [0.109, 6.77, 1.082], [7.111, 2.545, 5.985], [4.291, 7.95, 1.539], [2.899, 1.96, 0.41], [6.665, 5.831, 3.505], [6.738, 4.76, 9.315], [1.149, 6.792, 7.051], [5.628, 9.383, 8.242], [6.695, 1.695, 1.678], [9.95, 0.232, 0.561]], "N": [[8.601, 8.362, 10.308], [3.42, 5.644, 7.658], [1.39, 5.823, 9.489], [3.751, 3.986, 2.574], [0.694, 6.303, 4.667], [9.903, 0.732, 8.422], [10.205, 9.178, 6.139], [1.228, 3.269, 4.844], [4.145, 5.7, 0.275], [3.562, 1.86, 4.556], [8.767, 4.612, 4.994]], "O": [[1.895, 0.944, 2.488], [6.568, 7.081, 9.002], [5.601, 3.964, 7.297], [8.026, 1.488, 10.143], [2.538, 7.969, 5.137], [2.259, 6.862, 2.666], [9.059, 6.252, 8.584], [1.509, 8.976, 0.365], [8.38, 3.188, 8.228], [6.272, 4.616, 1.53], [7.086, 0.969, 7.764], [1.529, 0.928, 6.277], [3.47, 0.05, 9.461], [9.034, 4.486, 0.44], [7.951, 8.56, 7.539], [3.111, 2.946, 6.996], [8.051, 9.982, 2.022], [6.005, 3.033, 3.887], [3.728, 9.552, 3.634], [0.578, 2.741, 0.15], [8.862, 6.382, 2.944], [4.757, 9.02, 6.169], [4.427, 1.098, 2.073], [4.107, 4.455, 5.164], [1.58, 9.206, 8.025], [4.877, 7.332, 3.981], [6.031, 9.56, 0.387], [0.298, 4.407, 7.024], [4.892, 3.091, 0.157], [0.542, 8.754, 3.238], [8.442, 7.295, 5.314], [3.413, 7.788, 9.289], [6.583, 7.598, 1.872], [7.906, 9.999, 5.139], [9.245, 2.269, 2.198], [0.627, 4.466, 2.139], [9.343, 2.18, 5.782]], "Sc": [[1.936, 4.791, 3.531], [10.204, 4.381, 8.955]], "Si": [[3.086, 6.026, 9.288], [8.41, 1.557, 8.557], [4.095, 8.454, 4.844], [7.336, 8.815, 1.082], [1.465, 7.625, 3.904], [2.304, 2.277, 5.718], [9.958, 3.452, 1.337], [10.056, 3.673, 5.641], [0.53, 10.275, 7.246], [8.571, 8.805, 5.997], [4.054, 4.324, 6.871], [2.45, 9.112, 9.385], [3.332, 0.777, 3.235], [9.339, 6.129, 4.491], [8.131, 7.554, 8.867], [4.67, 4.401, 1.191], [4.398, 3.28, 3.992]]}}, "run_times": ["a learned potential's quench at 7 K/ps in LAMMPS, 4 melts to a run, 4 runs (397 to 402 atoms): 4,119 to 4,234 s each on 4 vCPUs (AMD EPYC).", "a learned potential's quench of 6 small cells in LAMMPS (83 atoms): 225 s on 4 vCPUs (AMD EPYC).", "r²SCAN relaxation, 6 runs (78 to 83 atoms): 45 to 243 s each on 16 vCPUs (AMD EPYC, Intel Xeon).", "r²SCAN single point, 6 runs (78 to 83 atoms): 8 to 29 s each on 16 vCPUs (AMD EPYC, Intel Xeon).", "HSE06 single point, 6 runs (78 to 83 atoms): 25 to 48 s each on 16 vCPUs (Intel Xeon)."]}